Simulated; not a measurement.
{"film": "amorphous In–Ga–Zn oxide (In:Ga:Zn = 2:1:3)", "defect": "one added O", "series": "Added O atoms in amorphous In–Ga–Zn oxide (In:Ga:Zn = 2:1:3), from site to site", "method": "Plane-wave PAW DFT in our DFT code, at the one k-point (¼, ¼, ¼) and at the film's own fixed lattice. r²SCAN found the structures, with the middle of a smooth cutoff at 330 eV in the searches and then at 540 eV. HSE06, DD-PBE0 and HISS are single points at those structures, at 510 eV. DD-PBE0 has 1/ε∞ = 0.26 of exact exchange, by the film's calculated ε∞, and HISS is a double range-separated hybrid. An even number of electrons was relaxed without spin, and then tested for a lower magnetic state in r²SCAN, but in the hybrids only at a peroxide's saddles with a narrow gap. \"HSE06, relaxed\" is no single point, but has each structure converged again in HSE06. At each charge DFT relaxed starting structures about the site. Where a first round of those gave a form of the wanted sort, with an even number of electrons, a learned potential proposed more. The lowest form of that sort was taken, which needn't be the lowest in the cell. Where hops were searched, it then settled, step by step, into any lower minimum that it reaches with its charge kept, either over less than 0.2 eV or, if that minimum is no hop away, by a way no higher than its lowest hop. The film wasn't annealed about it. At −2 the added O is an oxide ion like the rest, and is taken to be the one that is left over when all O are matched to the perfect film's sites by the least movement. At 0 two O are bonded, as a peroxide. The first starts lay within about 3.5 Å of the chosen O, and were followed wherever they relaxed to. The charge −1, which has one hole within 4.2 Å of the added O, was searched from their forms. A single hole counts as trapped if two atoms have at least 0.45 of its spin in r²SCAN, by Hirshfeld's moments. r²SCAN tends to spread a hole, and to distort the film too little about it. It may find none where a hybrid would, and the hybrids' single points may bind one too weakly. That, or a missed form, would make the correlation energy U too low. So a hole was also relaxed in HSE06 directly, with the metals pushed back from one O near the defect, and the spin set there. It began from r²SCAN's lowest minimum, or from the form with no hole, and r²SCAN's starts may include its result. In \"HSE06, relaxed\", levels and comparisons between sites take the lower of the two forms, unless that hole went over 4.2 Å away. Where it's over 0.1 eV the lower, those comparisons leave out the other methods' values that involve this charge, as a film's means always do. They leave out those values in every method where HSE06's hole didn't stay at the defect, and r²SCAN's lies over 0.2 eV above one that spread or went elsewhere. A hop moves the defect by over 1.5 Å, or changes which anions are bonded to each other. It keeps its charge all the way, and in r²SCAN has a barrier back of at least 0.15 eV. Ways on which the charge leaves for a band weren't aimed at, and don't count. An oxide ion often moves by pushing on the next, so any O within 3 Å of it may make that move. But where the spare's own place moves no more than 1.5 Å, it's called a rearrangement, and isn't ranked among the ion's hops. A peroxide's paths were searched without spin, so a lower one on which its two holes part would be missed. A hop's barrier is r²SCAN's highest saddle over the start, with no zero-point energy or correction for images. Where it has several, those within 0.1 eV of that one were tested too, and some lower ones, as where its prefactor is large. So was every saddle at which a peroxide's bond is over 1.6 Å long, or shared with a third O, as the hybrids raise those. Its rate adds the waiting time over any of them that lengthens the wait by a quarter or more in some method. An untested one may still be the slowest. A rate is along that one way, and counts no time in any minimum but the start. A hop's end may fall further. A single hop may be undone, so these aren't the activation energies of diffusion. Climbing-image nudged elastic bands (NEBs) ran towards the likeliest neighbouring minima. A saddle was sought at each hump, and any that converged was relaxed down both sides, until saddles, or NEBs with no hump, joined the two ends, or a few rounds had run. The lowest hops found are given, with each sort of end in turn. Rates are from harmonic transition-state theory with quantum modes and no thermal expansion, times Skodje and Truhlar's tunnelling factor for a parabolic barrier. A prefactor is one saddle's rate divided by exp(−barrier/kT), so it includes the zero-point energy, which the barrier leaves out. Every method's rate has r²SCAN's prefactor, in which any other mode within 15 cm⁻¹ of zero counts as 15. The modes are the whole cell's, at the lower cutoff. Structures and charges are r²SCAN's. A way that was still unjoined after a few rounds of NEBs was dropped, unless those put it under every joined hop, in which case more were run. In, Ga and Zn count as bonded to O, F or N within 2.65, 2.35 and 2.5 Å, and to Cl within 0.35 more. Two anions are bonded within 2.1 Å, or 2.3 with Cl. A metal's count of O leaves out an added O₂. Its bond to O is broken or made if it passes that length by 0.15 Å on both sides.", "film's_making": "The film is modelled by 7 cubic, periodic and stoichiometric cells of 162 atoms, with no surface and no hydrogen of their own. A learned potential cooled each from a melt, at 10 K/ps from 1,900 to 700 K, at no pressure. 3 more of this film's cells were dropped for beginning to crystallise. r²SCAN relaxed the cells to zero pressure, though a cube keeps a shear stress of about 1 GPa, and aged them: it put a vacancy (neutral, and +2) or a proton at each O, or a hydride beside each metal atom, relaxed, undid that and relaxed again, and kept any form that was over 0.04 eV lower with no O–O or metal–metal bond. A wider search can still find lower ones. A sputtered or ALD film isn't made so, and its structure may differ.", "known_errors": "At 14 sites of seven such defects in two compositions, r²SCAN's search was repeated with about twice the starts and paths. Two, of F and Cl in an O's place, found lower starts and hadn't ended. Of the others' 14 lowest barriers, eight stayed within 0.05 eV, and six fell, by 3 to 23%, so a lower hop is often missed. Converged again in cells four times as large, in r²SCAN at the lower cutoff, 13 barriers moved by 0.06 eV (root mean square; 4% of their mean), and one of them by about 20%. Another, which moves 26 atoms, didn't converge there. At the same structures, 94 r²SCAN barriers, none of them O₂'s, differed in VASP by 0.05 eV (root mean square; 4% of their mean), and the oxide ion's by 9%. Against the RPA at the same structures, 131 barriers of F, Cl, N₂ and the oxide ion differed by 8% in r²SCAN, 4% in HSE06, 5% in DD-PBE0 and 14% in HISS (root mean squares, over their mean of 1.3 eV). But 31 of a peroxide were on average 5% under the RPA's in r²SCAN, and 28% over it in HSE06, 33% in DD-PBE0 and 55% in HISS. These defects' prefactors weren't tested, and nor was the harmonic approximation.", "lab_check": "We know of no measured barrier or rate that is surely this defect's, so these values are unchecked.", "cell": {"atoms": "In24 Ga12 Zn36 O90", "side_Å": 12.56, "film's_density_g/cm³": 6.06}, "site": "cell 6, site 119, an O that was chosen at random, apart from its cell's others", "charges": [{"charge": "−2", "start": {"it_is": "an oxide ion", "its_anions": [{"atom": "O", "its_metals_(and_how_many_O_each_has)": "Zn at 1.89 Å (5 O), Zn at 1.92 Å (4 O), Zn at 2.08 Å (6 O), Zn at 2.11 Å (5 O)", "Bader_charge_e": -1.3}]}, "other_charges'_lowest_forms,_with_electrons_at_the_conduction_edge": {"0": {"away_Å": 2.7, "over_this_start,_with_that_move_but_no_barrier_eV": {"r²SCAN": 0.52, "HSE06": 0.8, "DD-PBE0": 1.49, "HISS": 1.62, "HSE06, relaxed": 0.84}}, "−1": {"away_Å": 3.7, "over_this_start,_with_that_move_but_no_barrier_eV": {"r²SCAN": 0.42, "HSE06": 0.72, "DD-PBE0": 1.07, "HISS": 1.13, "HSE06, relaxed": 0.73}}}, "search": "43 relaxations at neighbouring places, 38 NEBs and 38 saddles, some of which may be the same", "hops": [{"hop": "the spare oxide ion moves on", "the_spare's_place_moves,_whichever_O_takes_it,_by_Å": 4.52, "saddles_on_the_way": 2, "film's_change": {"furthest_move": "O by 2.05 Å", "move_over_0.5_Å": "6 O, 4 Zn and 1 In", "bonds_broken": "2 In–O and 7 Zn–O", "bonds_made": "2 In–O and 6 Zn–O"}, "saddle": {"its_unstable_mode_moves_most": "O", "moving_O's_metals": "Zn at 1.85 Å (4 O), Zn at 1.88 Å (4 O), Zn at 2.11 Å (6 O)", "atoms_within_3.5_Å_of_the_moving_O_xyz": "O 0.00 0.00 0.00; Zn 0.78 1.55 -0.65; Zn -1.65 0.14 0.89; Zn 1.54 -1.44 -0.07; O 1.83 0.03 -1.71; O 0.05 -2.42 -1.18; In 0.07 -0.72 -2.63; Zn 0.44 -0.80 2.67; O 0.72 -2.37 1.53; O -2.50 -1.58 0.20; O -1.59 2.13 -1.46; O -1.46 -0.49 2.77; O 1.81 2.47 0.86; O -1.75 2.03 1.80; O 2.96 -0.68 1.21; Zn 0.16 2.71 1.96; O 0.97 1.04 3.04; In -1.05 -3.11 0.72", "imaginary_wavenumber_cm⁻¹": 112}, "end": {"it_is": "an oxide ion", "its_anions": [{"atom": "O", "its_metals_(and_how_many_O_each_has)": "Ga at 1.83 Å (5 O), Zn at 1.91 Å (4 O), Zn at 2.05 Å (5 O)", "Bader_charge_e": -1.3}]}, "end_over_the_start_eV": {"r²SCAN": 0.06, "HSE06": 0.02, "DD-PBE0": 0.02, "HISS": -0.04, "HSE06, relaxed": 0.01}, "barrier_eV": {"r²SCAN": 0.23, "HSE06": 0.22, "DD-PBE0": 0.22, "HISS": 0.17, "HSE06, relaxed": 0.22}, "barrier's_range_across_methods": {"eV": 0.06, "percent_of_their_mean": 28}, "zero-point_change_eV": 0.02, "other_saddles_that_slow_it": [{"over_r²SCAN's_highest_eV": {"r²SCAN": -0.04, "HSE06": -0.06, "DD-PBE0": -0.06, "HISS": -0.09}, "imaginary_wavenumber_cm⁻¹": 31, "zero-point_change_eV": 0.03, "prefactor_THz": {"100 °C": 0.73, "250 °C": 0.86, "400 °C": 0.92}}], "rates": {"100 °C": {"prefactor_THz": 2.4, "log10_of_the_rate_per_second": {"r²SCAN": 8.9, "HSE06": 9.2, "DD-PBE0": 9.2, "HISS": 9.9, "HSE06, relaxed": 9.3}, "range_in_decades": 1.0}, "250 °C": {"prefactor_THz": 2.7, "log10_of_the_rate_per_second": {"r²SCAN": 9.8, "HSE06": 10.0, "DD-PBE0": 10.1, "HISS": 10.6, "HSE06, relaxed": 10.1}, "range_in_decades": 0.8}, "400 °C": {"prefactor_THz": 2.9, "log10_of_the_rate_per_second": {"r²SCAN": 10.3, "HSE06": 10.5, "DD-PBE0": 10.5, "HISS": 10.9, "HSE06, relaxed": 10.5}, "range_in_decades": 0.6}}, "notes": ["Its rates count the other saddle given too, while the barrier and the prefactor beside them are those of r²SCAN's highest alone. A height over it is from single points at both saddles, as the search left them, with spin tested only at a narrow gap. Relaxed HSE06 takes HSE06's."]}, {"hop": "the spare oxide ion moves on", "the_spare's_place_moves,_whichever_O_takes_it,_by_Å": 5.8, "saddles_on_the_way": 2, "film's_change": {"furthest_move": "O by 2.74 Å", "move_over_0.5_Å": "7 O and 4 Zn", "bonds_broken": "3 In–O, 1 Ga–O and 7 Zn–O", "bonds_made": "2 In–O, 1 Ga–O and 8 Zn–O"}, "saddle": {"its_unstable_mode_moves_most": "O", "moving_O's_metals": "Zn at 1.81 Å (4 O), Zn at 2.01 Å (6 O), In at 2.04 Å (5 O)", "atoms_within_3.5_Å_of_the_moving_O_xyz": "O 0.00 0.00 0.00; Zn 0.03 1.78 0.33; Zn 1.06 -1.54 0.76; In -0.52 -0.73 -1.83; O -0.71 -2.49 -0.24; O 2.38 -1.15 -0.75; Zn -2.21 0.41 1.73; O -2.02 2.00 0.17; O 0.19 -2.22 2.38; O 1.16 2.48 1.79; Ga 2.83 0.43 -1.62; O -0.61 1.19 -3.03; O 2.40 -0.67 2.20; O -2.90 -1.33 1.13", "imaginary_wavenumber_cm⁻¹": 109}, "end": {"it_is": "an oxide ion", "its_anions": [{"atom": "O", "its_metals_(and_how_many_O_each_has)": "Ga at 1.83 Å (5 O), Zn at 1.90 Å (5 O), Zn at 1.97 Å (4 O)", "Bader_charge_e": -1.28}]}, "end_over_the_start_eV": {"r²SCAN": 0.48, "HSE06": 0.44, "DD-PBE0": 0.45, "HISS": 0.46, "HSE06, relaxed": 0.44}, "barrier_eV": {"r²SCAN": 2.43, "HSE06": 2.39, "DD-PBE0": 2.4, "HISS": 2.43, "HSE06, relaxed": 2.39}, "barrier's_range_across_methods": {"eV": 0.04, "percent_of_their_mean": 2}, "zero-point_change_eV": 0.01, "rates": {"100 °C": {"prefactor_THz": 28.0, "log10_of_the_rate_per_second": {"r²SCAN": -19.4, "HSE06": -18.8, "DD-PBE0": -18.9, "HISS": -19.3, "HSE06, relaxed": -18.8}, "range_in_decades": 0.5}, "250 °C": {"prefactor_THz": 33.0, "log10_of_the_rate_per_second": {"r²SCAN": -9.9, "HSE06": -9.5, "DD-PBE0": -9.6, "HISS": -9.9, "HSE06, relaxed": -9.5}, "range_in_decades": 0.4}, "400 °C": {"prefactor_THz": 35.0, "log10_of_the_rate_per_second": {"r²SCAN": -4.7, "HSE06": -4.4, "DD-PBE0": -4.4, "HISS": -4.6, "HSE06, relaxed": -4.3}, "range_in_decades": 0.3}}}], "notes": ["While its hops were searched, it settled 0.06 eV under the first search's lowest form, in r²SCAN, and they start from there.", "r²SCAN's search also met a minimum 0.29 eV under the start, with the defect 3.9 Å away and 16 of the atoms moved by over 0.5 Å. That may be a gain of the film's own."]}, {"charge": "0", "start": {"it_is": "a peroxide ion", "bonds": ["O–O at 1.481 Å"], "its_anions": [{"atom": "O", "its_metals_(and_how_many_O_each_has)": "Zn at 2.01 Å (4 O), Ga at 2.13 Å (5 O), Zn at 2.39 Å (5 O)", "Bader_charge_e": -0.69}, {"atom": "O", "its_metals_(and_how_many_O_each_has)": "Zn at 1.98 Å (4 O), Zn at 2.09 Å (5 O), In at 2.50 Å (6 O)", "Bader_charge_e": -0.7}]}, "other_charges'_lowest_forms,_with_electrons_at_the_conduction_edge": {"−1": {"away_Å": 1.1, "over_this_start,_with_that_move_but_no_barrier_eV": {"r²SCAN": -0.1, "HSE06": -0.08, "DD-PBE0": -0.42, "HISS": -0.49, "HSE06, relaxed": -0.11}}, "−2": {"away_Å": 2.7, "over_this_start,_with_that_move_but_no_barrier_eV": {"r²SCAN": -0.52, "HSE06": -0.8, "DD-PBE0": -1.49, "HISS": -1.62, "HSE06, relaxed": -0.84}}}, "search": "36 relaxations at neighbouring places, 28 NEBs and 35 saddles, some of which may be the same", "hops": [{"hop": "the O–O bond passes to another pair of O", "saddles_on_the_way": 3, "film's_change": {"furthest_move": "O by 1.98 Å", "move_over_0.5_Å": "5 O, 3 Zn and 1 In", "bonds_broken": "2 In–O, 1 Ga–O and 1 Zn–O", "bonds_made": "2 In–O and 4 Zn–O"}, "saddle": {"its_unstable_mode_moves_most": "O", "bonds": ["O–O at 2.039 Å", "O–O at 1.914 Å"], "its_anions": [{"atom": "O", "its_metals_(and_how_many_O_each_has)": "Zn at 1.93 Å (5 O), Zn at 1.98 Å (4 O), In at 2.12 Å (6 O)", "Bader_charge_e": -1.07}, {"atom": "O", "its_metals_(and_how_many_O_each_has)": "Zn at 1.92 Å (4 O), Zn at 2.08 Å (5 O), Zn at 2.08 Å (5 O)", "Bader_charge_e": -0.74}, {"atom": "O", "its_metals_(and_how_many_O_each_has)": "Zn at 2.08 Å (5 O), Zn at 2.21 Å (5 O), In at 2.26 Å (6 O), Zn at 2.35 Å (5 O)", "Bader_charge_e": -0.98}], "moving_O's_metals": "Zn at 1.92 Å (4 O), Zn at 2.08 Å (5 O), Zn at 2.08 Å (5 O)", "atoms_within_3.5_Å_of_the_moving_O_xyz": "O 0.00 0.00 0.00; O 0.17 -0.57 -1.82; Zn -0.07 -1.74 0.81; O -0.28 0.77 1.86; Zn 1.90 0.06 -0.84; Zn -1.71 0.35 -1.13; Zn 1.55 1.35 1.96; O -1.56 2.36 -0.58; Ga 0.25 2.79 -0.89; O 1.77 1.93 -1.55; O -3.08 -0.42 -0.02; O 2.96 0.89 0.63; O -0.21 -1.91 2.77; O -1.10 -3.19 0.04; O 0.58 3.21 0.93; O 1.67 -2.80 1.01", "imaginary_wavenumber_cm⁻¹": 240}, "end": {"it_is": "a peroxide ion", "bonds": ["O–O at 1.489 Å"], "its_anions": [{"atom": "O", "its_metals_(and_how_many_O_each_has)": "Zn at 1.99 Å (6 O), Zn at 2.06 Å (4 O), In at 2.16 Å (6 O)", "Bader_charge_e": -0.75}, {"atom": "O", "its_metals_(and_how_many_O_each_has)": "Zn at 2.00 Å (5 O), Zn at 2.23 Å (5 O), Zn at 2.33 Å (5 O), Zn at 2.47 Å (6 O)", "Bader_charge_e": -0.7}]}, "end_over_the_start_eV": {"r²SCAN": 0.31, "HSE06": 0.3, "DD-PBE0": 0.3, "HISS": 0.33, "HSE06, relaxed": 0.29}, "barrier_eV": {"r²SCAN": 0.98, "HSE06": 1.39, "DD-PBE0": 1.43, "HISS": 1.71, "HSE06, relaxed": 1.38}, "barrier's_range_across_methods": {"eV": 0.74, "percent_of_their_mean": 53}, "zero-point_change_eV": -0.05, "rates": {"100 °C": {"prefactor_THz": 63.0, "log10_of_the_rate_per_second": {"r²SCAN": 0.6, "HSE06": -5.0, "DD-PBE0": -5.5, "HISS": -9.4, "HSE06, relaxed": -4.8}, "range_in_decades": 9.9}, "250 °C": {"prefactor_THz": 52.0, "log10_of_the_rate_per_second": {"r²SCAN": 4.3, "HSE06": 0.3, "DD-PBE0": -0.1, "HISS": -2.8, "HSE06, relaxed": 0.4}, "range_in_decades": 7.1}, "400 °C": {"prefactor_THz": 47.0, "log10_of_the_rate_per_second": {"r²SCAN": 6.4, "HSE06": 3.3, "DD-PBE0": 3.0, "HISS": 0.8, "HSE06, relaxed": 3.4}, "range_in_decades": 5.5}}}], "barriers_of_the_other_hops_that_were_found,_in_r²SCAN_at_the_lower_cutoff_eV": [1.35, 1.46, 1.49, 1.5, 1.64, 1.83, 1.92, 2.33], "notes": ["While its hops were searched, it settled 0.31 eV under the first search's lowest form, in r²SCAN, and they start from there.", "In r²SCAN, HSE06, DD-PBE0, HISS and relaxed HSE06, another charge's lowest form lies under the top of every hop that was found, so it may sooner change its charge in a film that has free electrons. Doing so in place may take more."]}], "note_on_the_runs": "A run of rough relaxations has up to four, with the time of all and the steps of the longest.", "run_times": ["rough r²SCAN relaxations of a search, in our DFT code, 29 runs (163 atoms): 281 to 2,046 s each on 4 vCPUs (AMD EPYC, AMD EPYC 9755, Intel Xeon).", "rough r²SCAN bands, with their saddles and descents, in our DFT code, 66 runs (163 atoms): 189 to 3,020 s each on 4 vCPUs (AMD EPYC, AMD EPYC 9755, Intel Xeon).", "r²SCAN saddle search and single point, in our DFT code, 3 runs (163 atoms): 221 to 521 s each on 8 vCPUs (AMD EPYC, AMD EPYC 9755).", "single points in HSE06, DD-PBE0, HISS, with the search for lower states, in our DFT code, 6 runs (163 atoms): 36 to 64 s each on one H100.", "HSE06 saddle search and single point, in our DFT code, 3 runs (163 atoms): 28 to 31 s each on one H100.", "r²SCAN relaxation and single point, in our DFT code, 3 runs (163 atoms): 293 to 446 s each on 8 vCPUs (Intel Xeon).", "HSE06 relaxation and single point, in our DFT code, 3 runs (163 atoms): 21 to 28 s each on one H100.", "the whole cell's rough r²SCAN force constants, by finite differences, in our DFT code, 6 runs (163 atoms): 164 to 235 s each on one H100.", "single points in r²SCAN, HSE06, DD-PBE0, HISS, with the search for lower states, in our DFT code, 2 runs (163 atoms): 39 to 71 s each on one H100."]}